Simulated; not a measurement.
{"formula": "SrNi4Si6", "space_group": "I-42m", "property": "orbital make-up of the electronic states", "method": {"name": "r²SCAN, with Löwdin's projections of the states", "program": "our DFT code", "known_error": "In our tests on 61 crystals, our DFT code and VASP agreed within 0.05 eV on a centre and 1 point on a share nine times in ten, but another choice of orbitals often changes a share by 10 to 60% of itself, and typically moves a centre by 0.1 eV, or by 0.3 for an early metal's d and 0.7 for a metal's p."}, "notes": ["Our DFT code projects the states on free atoms' orbitals, made orthogonal by Löwdin's method, and our own script averages over energy, so counts and shares are approximate.", "A shell's centre is the mean energy of the middle 80% of its filled states, over all its element's atoms, and its marks are the means around their 10% and 90% points. Its count includes its share of the bonds, so a formally empty shell has one too.", "Energies are from the Fermi level, and states are counted down to −12 eV, or −17 for Si 3p. A shell may have gaps between its marks, so its centre is a mean and needn't be a level. Weight in a distant band can pull a mark far out, and the centre too.", "Densities of states are of both spins, and are converged to about 5%, except beside narrow peaks and in dips. Those at the Fermi level are averaged over about 0.1 eV, so beside a steep edge they take in its tail.", "The rest of the states lies in shells that aren't named, such as most elements' outer s, or in no orbital, as between the atoms. Most metals' empty p shells aren't projected on, so their neighbours' counts and shares take in part of that weight.", "The empty d shell of Sr is projected on for the shares, and not for the counts.", "The d shell of Sr is wide enough to take in part of the neighbours' states, so its weight at the Fermi level can be too high."], "values": {"filled_shells": {"Ni 3d": {"electrons_per_atom": 8.9, "centre_eV": -3.11, "lower_mark_eV": -4.9, "upper_mark_eV": -1.7}, "Si 3p": {"electrons_per_atom": 2.9, "centre_eV": -4.15, "lower_mark_eV": -8.5, "upper_mark_eV": -1.1}}, "states_at_the_fermi_level_per_eV_per_atom": 0.34, "mean_states_per_eV_per_atom_in_ranges_from_the_fermi_level": {"−1.5 to 0 eV": 0.35, "−0.3 to 0 eV": 0.29, "0 to 0.3 eV": 0.39, "0 to 1.5 eV": 0.39}, "shares_at_the_fermi_level_percent": {"Si 3p": 43, "Ni 3d": 35, "Sr 4d": 7, "the rest": 15}, "states_at_the_fermi_level_per_eV_per_atom_of_its_element": {"Sr 4d": 0.27, "Ni 3d": 0.33, "Si 3p": 0.27}}, "structure": {"cell": {"a": 6.16, "c": 8.408}, "sites": [["Sr", "2a", 0, 0, 0], ["Ni", "8i", 0.1589, 0.1589, 0.396], ["Si", "4c", 0, 0.5, 0], ["Si", "8i", 0.1986, 0.1986, 0.6779]], "relaxed_in": "r²SCAN", "starting_structure": "a guess, made by putting other elements into a known structure and scaling its cell"}, "ground_state": {"method": "r²SCAN", "program": "our DFT code", "energy_above_hull_meV_per_atom": 173, "magnetic_order": "none"}, "notes_on_the_results": {"notes": ["Within 1.5 eV of the Fermi level the density of states, per eV and atom and averaged over about 0.1 eV, is highest (0.49) at −1.40 eV. Within 1.5 eV of the Fermi level it is lowest (0.28) at +0.85 eV."]}, "run_times": {"this_property": ["Our DFT code, r²SCAN single point with density of states, 2 runs (11 atoms, 8×8×8 k-mesh, 15×15×15 k-mesh for the density of states): 35 to 38 s each on 16 vCPUs (AMD EPYC).", "Of these, the runs added for the analysis of the shells (methods run: r²SCAN) used 9.3 vCPU-minutes.", "Of these, the runs added for the analysis of the Fermi level (methods run: r²SCAN) used 10 vCPU-minutes.", "A calculation may also rest on runs that weren't added for it."]}}